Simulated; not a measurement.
{"material": "Cmcm ZrGe₂(010) on I4/mmm Ba₂SnO₄(001)", "family": "metals on semiconductors and insulators", "design": {"substrate": "Ba2SnO4", "film": "ZrGe2", "fit": 1}, "method": "One abrupt interface between two stoichiometric slabs in vacuum, at 0 K, with the film strained to the substrate. Indices are on the axes of each space group's standard setting. Each crystal was relaxed beforehand in r²SCAN+rVV10 in VASP. The learned potential PET-MAD ranked its faces and endings, and with D3 chose the arrangement, and but for magnetic metals and some other magnets set the film's thinning and inner displacements and each slab's far face, which DFT holds as they are. r²SCAN+rVV10 in our DFT code (PAW, 480 eV, dipole correction) relaxed up to 6 Å on each side of the interface, and the same atoms of each slab alone, for up to three pairs of endings. The values are those of the pair with the highest work of separation less the cost of its two cuts, which is the potential's less what the bare slabs gain in DFT. Band edges are those of the unstrained bulk crystals in HSE06, plus any spin–orbit shift from r²SCAN in VASP, lined up by the atoms' potentials in each slab's middle, and followed to the interface along any field there.", "check_against_measurements": {"summary": "The barriers were compared with published measurements on 249 pairs, whatever face was measured and with a pair's two barriers related by its measured gap, and were 0.45 eV off for electrons and 0.53 for holes (root mean square), with the largest misses on wide gaps. Their differences between two substrates under one metal beat predicting none, though for electrons only narrowly without the gaps of over 5 eV, but those between two metals on one substrate didn't: they were 0.44 eV off against 0.38, though 70% of those measured at 0.2 eV or more had the right sign. The works were compared with those of 62 pairs, mostly from liquid drops on ceramics or glass and then raised by 28% (the median by which the solid metals' calculated surface energies exceed their liquids' measured surface tensions), and were 0.76 J/m² too high on average, most of all on nitrides, SiC and diamond, and their differences were worse than predicting none (1.04 against 0.54 J/m²). The dipole is unchecked. Where two metals' barriers were calculated to differ by 0.65 eV or more, the measured difference was typically a third of that, so a ranking of metals is the calculation's, and may not hold in real contacts. The 25 electron barriers that were calculated at 0.6 eV or less, with 1.5 eV or more for holes, were 0.5 eV too low on average. About a fifth of the library was added after this comparison: most of its magnets, ordered alloys and semimetals, every crystal of over 24 atoms, and those with Pr, Nd or a noble gas. Eleven electron barriers with those metals, seven of them Cr's, were then 0.77 eV off, or 0.43 without Cr on BN, which was 2.2 eV too low. Three more were stopped unfinished.", "properties": {"electron barrier": {"bar": "missed, with an error in a change of substrate of 0.63 eV, against a bar of 0.40 and 1.31 for predicting no change", "least_change_taken_as_resolved": "0.65 eV"}, "hole barrier": {"bar": "missed, with an error in a change of substrate of 0.80 eV, against a bar of 0.40 and 1.71 for predicting no change", "least_change_taken_as_resolved": "0.8 eV"}}, "failed": {"a barrier's change between two metals on one substrate": "an error of 0.44 eV, against a bar of 0.40 and 0.38 for predicting no change", "work of separation": "an error in a change of 1.04 J/m², against a bar of 0.45 and 0.54 for predicting no change"}}, "known_limit": "Against measurements of liquid metals on crystals with a gap, this method's works of separation did worse than predicting no change. They are those of ideal, clean faces, and can be many times the measured ones, above all on diamond, SiC and nitrides. Our DFT code often warns that a k-mesh, which is shifted off Γ, lacks the crystal's symmetry. For 107 bulk crystals with that warning, the HSE06 gaps were within 0.1 eV of VASP's. Its effect on the slabs is untested.", "warnings": ["Nothing tests how far the two crystals would react in time, or whether this interface could be grown. Other faces, endings or oxygen contents can give very different values."], "caution": "Some of these results are doubtful; see the notes after them.", "substrate": {"formula": "Ba2SnO4", "space_group": "I4/mmm", "lattice_lengths_A": [4.144, 4.144, 13.277], "face": "(001)", "cells_in_the_ending": 1, "outer_planes_before_relaxing": "BaO, SnO₂ at 2.1 Å", "on_the_relaxed_bare_face": "each element's outermost atom lies at a depth of 0.0 Å for O, 0.1 Å for Ba and 2.0 Å for Sn", "hse06_gap_eV": 4.42, "r2scan_rvv10_gap_without_spin_orbit_coupling_eV": 3.47, "spin_orbit_coupling_included": true, "bare_ionisation_energy_eV": 4.86, "bare_electron_affinity_eV": 0.44}, "film": {"formula": "ZrGe2", "space_group": "Cmcm", "lattice_lengths_A": [3.81, 15.131, 3.762], "face": "(010)", "cells_in_the_ending": 1, "outer_planes_before_relaxing": "Zr, Ge at 0.7 Å, Ge at 2.5 Å", "on_the_relaxed_bare_face": "each element's outermost atom lies at a depth of 0.0 Å for Ge and 0.1 Å for Zr", "note": "The lattice lengths are the unstrained crystal's, and the bare levels the strained film's.", "bare_work_function_eV": 3.76}, "fit": "5 cells of ZrGe₂(010) on 4 of Ba₂SnO₄(001), with [201] along [010], in 68.7 Å² and 144 atoms; the film is strained by −1.5% and −2.7% in the plane and +1.9% along its normal", "values": {"electron_barrier_eV": 0.97, "hole_barrier_eV": 3.45, "work_of_separation_J_per_m2": 1.03, "shortest_distance_across_A": 1.89, "interface_dipole_eV": 2.35}, "standard_errors": {"work_of_separation_J_per_m2": 0.08, "electron_barrier_eV": 0.25, "hole_barrier_eV": 0.25, "interface_dipole_eV": 0.43, "shortest_distance_across_A": 0.02}, "definitions": {"electron_barrier_eV": "The substrate's conduction edge less the Fermi level.", "hole_barrier_eV": "The Fermi level less the substrate's valence edge.", "work_of_separation_J_per_m2": "The energy to part the interface into two relaxed slabs, with the film still strained.", "shortest_distance_across_A": "The shortest distance between an atom of the substrate and one of the film.", "interface_dipole_eV": "How far joining raises the film's levels against the substrate's, from where a common vacuum level puts them.", "standard_errors": "Rough allowances for tied endings, a field in a slab, charge in r²SCAN's bands or a semimetal's gap on the k-mesh. They aren't statistical, and leave out the method's own error."}, "search": ["the learned potential PET-MAD, with D3's dispersion, relaxed 30 placings of 3 pairs of endings, and has a work of separation of 0.89 J/m² for this one", "Ba₂SnO₄ ends, before relaxing and in one cell of its face, in BaO, SnO₂ at 2.1 Å", "ZrGe₂ ends, before relaxing and in one cell of its face, in Zr, Ge at 0.7 Å, Ge at 2.5 Å"], "other_endings": ["in the same DFT with ZrGe₂ ending in Ge₂, Zr at 2.2 Å, Ge at 2.9 Å, which ranks 0.09 J/m² behind: electron barrier 1.47 eV, hole barrier 2.95 eV, dipole +3.20 eV and work of separation 0.87 J/m², with a bare work function of 5.11 eV for ZrGe₂ and Ge–O nearest across (its joined cell's furthest atom, of Ge, moved 1.14 Å)", "in the same DFT with ZrGe₂ ending in Ge, Zr at 0.7 Å, Ge₂ at 2.9 Å, which ranks 0.35 J/m² behind: electron barrier 0.97 eV, hole barrier 3.45 eV, dipole +2.99 eV and work of separation 0.59 J/m², with a bare work function of 4.40 eV for ZrGe₂ and Ge–O nearest across (its joined cell's furthest atom, of Ge, moved 0.61 Å)", "another pair of endings ties with the first, in this ranking or in the potential's alone, so its values could have come first"], "bonding": "shortest distance across 1.89 Å (Zr–O, the film's atom first); contacts within 1.17 times their covalent radii and 0.7 Å of both atoms' shortest: Zr–O 2.9 per nm² at 1.89–1.94 Å, Ge–O 1.5 per nm² at 1.95 Å, Zr–Ba 4.4 per nm² at 3.67–3.71 Å, Ge–Ba 4.4 per nm² at 3.80–3.84 Å", "structure": {"cell_A": [[8.288, 0.0, 0.0], [0.0, 8.288, 0.0], [0.0, 0.0, 48.0]], "symbols": "O Ba Sn O O Ba O O Ba Sn O O Ba O O Ba Sn O O Ba O O Ba Sn O O Ba O O Ba Sn O O Ba O O Ba Sn O O Ba O O Ba Sn O O Ba O O Ba Sn O O Ba O O Ba Sn O O Ba O O Ba Sn O O Ba O O Ba Sn O O Ba O O Ba Sn O O Ba O Ge Ge Zr Ge Ge Zr Ge Ge Zr Ge Ge Zr Ge Ge Zr Ge Ge Zr Ge Ge Zr Ge Ge Zr Ge Ge Zr Ge Ge Zr Ge Ge Zr Ge Ge Zr Ge Ge Zr Ge Ge Zr Ge Ge Zr Ge Ge Zr Ge Ge Zr Ge Ge Zr Ge Ge Zr Ge Ge Zr", "substrate_atoms": 84, "positions_from_the_learned_potential_A": [[8.28, 0.0, 7.2], [2.07, 2.07, 7.3], [8.28, 0.0, 9.24], [2.07, 0.0, 9.24], [8.29, 2.07, 9.24], [2.07, 2.07, 11.18], [8.29, 0.0, 11.31], [2.07, 2.07, 13.8], [0.0, 0.0, 13.93], [2.07, 2.07, 15.87], [0.0, 2.07, 15.87], [2.07, 0.0, 15.87], [4.14, 4.14, 17.82], [2.07, 2.07, 17.95], [0.02, 8.22, 20.46], [2.08, 2.11, 20.53], [8.29, 8.28, 22.45], [2.08, 8.24, 22.83], [0.03, 2.04, 22.56], [2.01, 2.04, 24.6], [4.12, 4.17, 24.57], [8.28, 4.15, 7.2], [2.07, 6.22, 7.3], [8.28, 4.14, 9.24], [2.07, 4.14, 9.24], [8.29, 6.22, 9.24], [2.07, 6.22, 11.18], [8.29, 4.15, 11.31], [2.07, 6.22, 13.8], [0.0, 4.14, 13.93], [2.07, 6.22, 15.87], [0.0, 6.22, 15.87], [2.07, 4.14, 15.87], [4.14, 8.29, 17.82], [2.07, 6.22, 17.95], [8.27, 4.2, 20.5], [2.07, 6.18, 20.53], [0.01, 4.15, 22.56], [2.07, 4.16, 22.51], [8.28, 6.25, 22.77], [2.23, 6.04, 24.61], [4.31, 8.17, 25.37], [4.14, 0.0, 7.2], [6.22, 2.07, 7.3], [4.14, 0.0, 9.24], [6.21, 0.0, 9.24], [4.14, 2.07, 9.24], [6.21, 2.07, 11.18], [4.14, 0.0, 11.31], [6.22, 2.07, 13.8], [4.14, 0.0, 13.93], [6.22, 2.07, 15.87], [4.14, 2.07, 15.87], [6.22, 0.0, 15.87], [8.29, 4.14, 17.82], [6.22, 2.07, 17.95], [4.12, 8.28, 20.46], [6.21, 2.11, 20.54], [4.14, 8.28, 22.46], [6.21, 0.01, 22.76], [4.11, 2.02, 22.6], [6.05, 2.2, 24.6], [0.09, 4.07, 24.64], [4.14, 4.15, 7.2], [6.22, 6.22, 7.3], [4.14, 4.14, 9.24], [6.21, 4.14, 9.24], [4.14, 6.22, 9.24], [6.21, 6.22, 11.18], [4.14, 4.15, 11.31], [6.22, 6.22, 13.8], [4.14, 4.14, 13.93], [6.22, 6.22, 15.87], [4.14, 6.22, 15.87], [6.22, 4.14, 15.87], [8.29, 8.29, 17.82], [6.22, 6.22, 17.95], [4.17, 4.13, 20.5], [6.22, 6.17, 20.54], [4.14, 4.14, 22.55], [6.23, 4.15, 22.57], [4.18, 6.25, 22.63], [6.21, 6.19, 24.63], [8.02, 0.85, 25.64], [2.7, 7.19, 40.8], [3.53, 1.38, 40.79], [1.87, 0.55, 38.48], [4.36, 8.01, 37.89], [3.53, 1.38, 36.07], [2.7, 7.18, 35.29], [1.04, 6.35, 33.09], [1.87, 0.55, 33.09], [3.51, 1.37, 30.89], [2.77, 7.15, 30.02], [1.93, 0.56, 28.28], [1.03, 6.26, 28.04], [7.67, 5.53, 40.8], [0.21, 8.02, 40.79], [6.84, 7.18, 38.48], [1.04, 6.35, 37.89], [0.21, 8.01, 36.07], [7.67, 5.53, 35.29], [6.01, 4.7, 33.09], [6.84, 7.18, 33.09], [0.22, 8.04, 30.9], [7.71, 5.47, 30.06], [6.79, 7.21, 28.27], [6.15, 4.65, 28.01], [4.36, 3.87, 40.8], [5.19, 6.36, 40.79], [3.53, 5.52, 38.48], [6.01, 4.7, 37.89], [5.19, 6.35, 36.07], [4.36, 3.87, 35.29], [2.7, 3.04, 33.09], [3.53, 5.53, 33.09], [5.22, 6.38, 30.91], [4.34, 3.9, 30.05], [3.64, 5.59, 27.94], [2.57, 3.18, 28.01], [1.04, 2.22, 40.8], [1.87, 4.7, 40.79], [0.21, 3.87, 38.48], [2.7, 3.04, 37.89], [1.87, 4.7, 36.07], [1.04, 2.21, 35.29], [7.67, 1.38, 33.09], [0.21, 3.87, 33.09], [1.88, 4.69, 30.94], [0.97, 2.27, 29.97], [0.17, 4.04, 26.64], [7.81, 1.34, 27.5], [6.01, 0.56, 40.8], [6.84, 3.04, 40.79], [5.19, 2.21, 38.48], [7.67, 1.38, 37.89], [6.84, 3.04, 36.07], [6.01, 0.55, 35.29], [4.36, 8.01, 33.09], [5.19, 2.21, 33.09], [6.8, 3.01, 30.91], [5.99, 0.56, 30.0], [5.21, 2.22, 28.19], [4.34, 8.1, 27.34]], "relaxed_positions_A": [[8.28, 0.0, 7.2], [2.07, 2.07, 7.3], [8.28, 0.0, 9.24], [2.07, 0.0, 9.24], [8.29, 2.07, 9.24], [2.07, 2.07, 11.18], [8.29, 0.0, 11.31], [2.07, 2.07, 13.8], [0.0, 0.0, 13.93], [2.07, 2.07, 15.87], [0.0, 2.07, 15.87], [2.07, 0.0, 15.87], [4.14, 4.14, 17.82], [2.07, 2.07, 17.95], [0.02, 8.27, 20.56], [2.03, 2.07, 20.59], [8.28, 8.25, 22.68], [2.22, 8.23, 22.8], [0.01, 2.13, 22.56], [1.93, 2.03, 24.6], [4.11, 4.18, 24.56], [8.28, 4.15, 7.2], [2.07, 6.22, 7.3], [8.28, 4.14, 9.24], [2.07, 4.14, 9.24], [8.29, 6.22, 9.24], [2.07, 6.22, 11.18], [8.29, 4.15, 11.31], [2.07, 6.22, 13.8], [0.0, 4.14, 13.93], [2.07, 6.22, 15.87], [0.0, 6.22, 15.87], [2.07, 4.14, 15.87], [4.14, 8.29, 17.82], [2.07, 6.22, 17.95], [8.27, 4.12, 20.4], [2.02, 6.19, 20.59], [-0.0, 4.12, 22.5], [2.07, 4.15, 22.5], [8.26, 6.11, 22.54], [2.26, 6.07, 24.56], [4.38, 8.17, 25.5], [4.14, 0.0, 7.2], [6.22, 2.07, 7.3], [4.14, 0.0, 9.24], [6.21, 0.0, 9.24], [4.14, 2.07, 9.24], [6.21, 2.07, 11.18], [4.14, 0.0, 11.31], [6.22, 2.07, 13.8], [4.14, 0.0, 13.93], [6.22, 2.07, 15.87], [4.14, 2.07, 15.87], [6.22, 0.0, 15.87], [8.29, 4.14, 17.82], [6.22, 2.07, 17.95], [4.11, 8.27, 20.34], [6.26, 2.08, 20.6], [4.14, 8.28, 22.35], [6.09, 0.01, 22.7], [4.09, 2.04, 22.54], [6.02, 2.19, 24.57], [0.1, 4.15, 24.67], [4.14, 4.15, 7.2], [6.22, 6.22, 7.3], [4.14, 4.14, 9.24], [6.21, 4.14, 9.24], [4.14, 6.22, 9.24], [6.21, 6.22, 11.18], [4.14, 4.15, 11.31], [6.22, 6.22, 13.8], [4.14, 4.14, 13.93], [6.22, 6.22, 15.87], [4.14, 6.22, 15.87], [6.22, 4.14, 15.87], [8.29, 8.29, 17.82], [6.22, 6.22, 17.95], [4.16, 4.13, 20.45], [6.26, 6.18, 20.59], [4.13, 4.12, 22.51], [6.21, 4.12, 22.56], [4.18, 6.21, 22.55], [6.19, 6.21, 24.56], [7.93, 1.15, 25.86], [2.76, 7.39, 40.84], [3.59, 1.59, 40.82], [1.93, 0.76, 38.52], [4.42, 8.22, 37.92], [3.59, 1.59, 36.11], [2.76, 7.39, 35.33], [1.1, 6.56, 33.13], [1.93, 0.76, 33.13], [3.55, 1.6, 30.92], [2.79, 7.39, 30.09], [1.97, 0.77, 28.23], [1.03, 6.53, 27.99], [7.73, 5.74, 40.84], [0.27, 8.22, 40.82], [6.9, 7.39, 38.52], [1.1, 6.56, 37.92], [0.27, 8.22, 36.11], [7.73, 5.73, 35.33], [6.07, 4.9, 33.13], [6.9, 7.39, 33.13], [0.27, 8.24, 30.94], [7.8, 5.6, 30.01], [6.83, 7.43, 28.47], [6.13, 4.88, 28.01], [4.42, 4.08, 40.84], [5.24, 6.56, 40.82], [3.59, 5.73, 38.52], [6.07, 4.9, 37.92], [5.24, 6.56, 36.11], [4.42, 4.07, 35.33], [2.76, 3.24, 33.13], [3.59, 5.73, 33.13], [5.26, 6.58, 30.94], [4.41, 4.1, 30.1], [3.59, 5.78, 28.15], [2.63, 3.36, 27.99], [1.1, 2.42, 40.84], [1.93, 4.9, 40.82], [0.27, 4.07, 38.52], [2.76, 3.24, 37.92], [1.93, 4.9, 36.11], [1.1, 2.42, 35.33], [7.73, 1.59, 33.13], [0.27, 4.07, 33.13], [1.94, 4.92, 30.97], [1.06, 2.48, 30.02], [0.18, 4.23, 26.61], [7.81, 1.64, 27.67], [6.07, 0.76, 40.84], [6.9, 3.25, 40.82], [5.25, 2.41, 38.52], [7.73, 1.59, 37.92], [6.9, 3.24, 36.11], [6.07, 0.76, 35.33], [4.42, 8.22, 33.13], [5.25, 2.42, 33.13], [6.9, 3.23, 30.97], [6.04, 0.78, 30.19], [5.21, 2.42, 28.27], [4.38, 8.22, 27.44]], "largest_force_eV_per_A": 0.067}, "notes_on_the_results": {"warnings": ["The joined cell has rearranged, moving an atom of O in Ba₂SnO₄ by 1.8 Å and an atom of Ge in ZrGe₂ by 1.8 Å, and another search could end elsewhere.", "The crystals have begun to react or mix, and the values include that. These atoms have lost at least half of their shortest bonds to their own crystal, and are bonded to the other: 2 O of Ba₂SnO₄ (from Sn to Zr)."]}, "run_times": ["structure search with the learned potential PET-MAD and D3 (144 atoms): 352 s on 16 vCPUs (AMD EPYC).", "r²SCAN+rVV10 potentials and edges of a bulk crystal in our DFT code (7 atoms): 5 s on 16 vCPUs (AMD EPYC).", "HSE06 band edges of a bulk crystal in our DFT code (7 atoms): 8 s on 16 vCPUs (Intel Xeon).", "r²SCAN+rVV10 relaxation of a slab in our DFT code, 2 runs (144 atoms): 3,463 to 4,943 s each on 16 vCPUs (Intel Xeon).", "r²SCAN+rVV10 single point of a slab in our DFT code, 7 runs (60 to 144 atoms): 39 to 869 s each on 16 vCPUs (AMD EPYC, Intel Xeon).", "r²SCAN+rVV10 relaxation of a slab in our DFT code, 7 runs (60 to 144 atoms): 43 to 1,153 s each on 16 vCPUs (AMD EPYC, Intel Xeon)."]}